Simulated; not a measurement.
{"formula": "Zr2Mn3Ru", "space_group": "P6_3/mmc", "property": "plasma frequency and Fermi velocity", "method": {"name": "r²SCAN", "program": "The DFT code and BoltzTraP2 26.3.1", "known_error": "In our tests on 28 metals, its plasma frequencies missed the measured ones by 13% in the median and were mostly too high, most of all in the magnets Fe and FeSn, at 1.7 and 2.6 times the measured."}, "notes": ["BoltzTraP2 interpolated the bands from 3128 irreducible k-points. The sums over the Fermi surface are at 300 K, without spin–orbit coupling, averaged over magnetic domains. The plasma frequency is Drude's, unscreened. All electrons are taken to have one mean free path λ, which isn't calculated. Correlations that make electrons heavier are left out.", "These are the figures of the magnetic order that is given, and can change much with that order.", "The remaining notes are on the crystal's structure and ground state.", "A non-collinear magnetic order, of which none was calculated, may be lower.", "r²SCAN can give a metal moments that are too large, or that the real one lacks, and can choose the wrong order.", "r²SCAN's large moments on Mn made several metals' volumes over 5% too large in our tests."], "caution": "The crystal's structure or ground state is in some doubt; see the notes after the results.", "structure": {"cell": {"a": 5.131, "c": 8.559}, "sites": [["Zr", "4f", "1/3", "2/3", 0.0617], ["Mn", "6h", 0.8316, 0.6632, 0.25], ["Ru", "2a", 0, 0, 0]], "relaxed_in": "r²SCAN", "starting_structure": "a guess, made by putting other elements into another crystal's structure, and relaxing or resizing it with learned potentials"}, "values": {"plasma_frequency_eV": 1.78, "rms_fermi_velocity_1e5_m_per_s": 1.47, "resistivity_times_mean_free_path_1e-16_ohm_m2": 24.5, "lowest_plasma_frequency_eV": 1.76, "highest_plasma_frequency_eV": 1.79, "resistivity_times_mean_free_path_along_best_axis_1e-16_ohm_m2": 24.4, "resistivity_times_mean_free_path_along_worst_axis_1e-16_ohm_m2": 24.6}, "ground_state": {"method": "r²SCAN", "program": "dft", "energy_above_hull_meV_per_atom": 43, "magnetic_order": "antiferromagnetic"}, "notes_on_the_results": {"notes": ["The plasma frequency is 1.79 eV in the ab plane and 1.76 along c, with a root mean square of 1.78. On their own k-mesh, these sums have 0.92 states per eV and atom at the Fermi level.", "The resistivity times λ is 24.4 × 10⁻¹⁶ Ω m² in the ab plane and 24.6 along c, with a harmonic mean of 24.5.", "The remaining notes are on the crystal's structure and ground state.", "In its magnetic order, a distortion strains the crystal by up to 0.9% and shifts atoms by up to 0.09 Å, which is averaged out in the structure that is given."]}, "run_times": {"this_property": ["r²SCAN single point with band energies, 29 runs (24 atoms, 300 k-points, spin-polarised): from 93 s (bands at 66 k-points) to 3.7 min (bands at 261 k-points) on 16 vCPUs (AMD EPYC), summing to 82 min.", "BoltzTraP2, band interpolation and Boltzmann transport, 5 runs (24 atoms, 30 bands): from 5 s (66 irreducible k-points) to 73 s (3,128 irreducible k-points) on 4 vCPUs (AMD EPYC), summing to 1.7 min.", "Together these used 22 vCPU-hours."]}}